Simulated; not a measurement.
{"formula": "RaTeSe2", "space_group": "Pm", "property": "plasma frequency and Fermi velocity", "method": {"name": "r²SCAN+rVV10", "program": "The DFT code and BoltzTraP2 26.3.1", "known_error": "In our tests on 28 metals, its plasma frequencies missed the measured ones by 13% in the median and were mostly too high, most of all in the magnets Fe and FeSn, at 1.7 and 2.6 times the measured."}, "notes": ["The sums over the Fermi surface are at 300 K, without spin–orbit coupling. The plasma frequency is Drude's, unscreened. All electrons are taken to have one mean free path λ, which isn't calculated. Correlations that make electrons heavier are left out.", "The remaining notes are on the crystal's structure and ground state.", "Nearly all the compounds of Ra from which the hull is built are copies of like elements' compounds, so a missing competing phase is likelier than usual."], "caution": "Some of these results are doubtful; see the notes after them.", "structure": {"cell": {"a": 4.418, "b": 5.438, "c": 5.483, "beta": 90.42}, "sites": [["Ra", "1a", 0, 0, 0], ["Te", "1b", 0.3605, 0.5, 0.5406], ["Se", "1a", 0.5032, 0, 0.4994], ["Se", "1b", 0.5091, 0.5, 1.0043]], "relaxed_in": "r²SCAN+rVV10", "starting_structure": "a guess, made by putting other elements into another crystal's structure, with its cell estimated from like compounds, by learned potentials and a fit to DFT's volumes"}, "values": {"plasma_frequency_eV": 1.65, "rms_fermi_velocity_1e5_m_per_s": 7.9, "resistivity_times_mean_free_path_1e-16_ohm_m2": 158, "lowest_plasma_frequency_eV": 0.3, "highest_plasma_frequency_eV": 2.77, "resistivity_times_mean_free_path_along_best_axis_1e-16_ohm_m2": 57.9, "resistivity_times_mean_free_path_along_worst_axis_1e-16_ohm_m2": null}, "ground_state": {"method": "r²SCAN+rVV10", "program": "dft", "energy_above_hull_meV_per_atom": 1, "magnetic_order": "none"}, "notes_on_the_results": {"notes": ["The plasma frequency is 2.77 eV along b, 0.59 along c and 0.30 normal to the bc plane, with a root mean square of 1.65. On their own k-mesh, these sums have 0.055 states per eV and atom at the Fermi level.", "The resistivity times λ is 57.9 × 10⁻¹⁶ Ω m² along b, 751 along c and 2800 normal to the bc plane, with a harmonic mean of 158. A product of over 999 isn't given as a value, since it is only rough, and the k-mesh's noise can make it far too low.", "These figures aren't quite converged: between the two densest k-meshes that were used, the lowest, the middle and the highest plasma frequency differ by 0.04, 0.07 and 0.12 eV, and their root mean square by 3%.", "A check of the slopes at some points suggests that the interpolation makes the plasma frequency about 5% too low.", "Its free electrons move almost only along one direction. Such a metal often opens a gap by a Peierls distortion, which needs a larger cell or less symmetry than the relaxation allows."]}, "run_times": {"this_property": ["r²SCAN+rVV10 single point with band energies (4 atoms, 350 k-points, bands at 172 k-points): 1.8 min on 4 vCPUs (Intel Xeon).", "r²SCAN+rVV10 single point with band energies, 10 runs (4 atoms, 350 k-points): from 10 s (bands at 320 k-points) to 3.0 min (bands at 3,009 k-points) on 16 vCPUs, summing to 13 min.", "BoltzTraP2, band interpolation and Boltzmann transport, 3 runs (4 atoms, 2 bands): from 2 s (172 irreducible k-points) to 6 s (1,163 irreducible k-points) on 4 vCPUs (Intel Xeon), summing to 11 s.", "BoltzTraP2, band interpolation and Boltzmann transport, 2 runs (4 atoms, 2 bands): 27 s (3,222 irreducible k-points) and 3.6 min (9,026 irreducible k-points) on 32 vCPUs (AMD EPYC).", "Together these used 5.8 vCPU-hours."]}}